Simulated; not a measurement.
{"material": "P6₃mc AlN(10-10) on C2/c Y₂GeO₅(20-1)", "family": "junctions of semiconductors and insulators", "design": {"substrate": "Y2GeO5", "film": "AlN", "fit": 1}, "method": "One abrupt interface between two stoichiometric slabs in vacuum, at 0 K, with the film strained to the substrate. Indices are on the axes of each space group's standard setting. Each crystal was relaxed beforehand in r²SCAN+rVV10 in VASP. The learned potential PET-MAD ranked its faces and endings, and with D3 chose the arrangement, and but for magnetic metals and some other magnets set the film's thinning and inner displacements and each slab's far face, which DFT holds as they are. r²SCAN+rVV10 in our DFT code (PAW, 480 eV, dipole correction) relaxed up to 6 Å on each side of the interface, and the same atoms of each slab alone, for up to three pairs of endings. The values are those of the pair with the highest work of separation less the cost of its two cuts, which is the potential's less what the bare slabs gain in DFT. Band edges are those of the unstrained bulk crystals in HSE06, plus any spin–orbit shift from r²SCAN in VASP, lined up by the atoms' potentials in each slab's middle, and followed to the interface along any field there.", "check_against_measurements": {"summary": "The valence offsets were compared with published measurements on 103 pairs, whatever face was measured, and the conduction offsets on 40, many of them derived from measured gaps. They were 0.91 and 0.93 eV off (root mean square). Half of the valence offsets were within 0.38 eV, but 19 missed by over 1 eV, and the worst by 3.9 eV. Sorted afterwards, those with a face that is said to be made neutral by a partly filled plane, or with a warning of a field, did no better than predicting no change, and those with a gap of over 6 eV were about 1.2 eV off. The work and the dipole are unchecked. About a fifth of the library was added after this comparison: most of its magnets, ordered alloys and semimetals, every crystal of over 24 atoms, and those with Pr, Nd or a noble gas.", "properties": {"valence offset": {"bar": "missed, with a mean error in a change of 0.92 eV, against a bar of 0.35 and 1.76 for predicting no change", "least_change_taken_as_resolved": "0.95 eV"}, "conduction offset": {"bar": "missed, with a mean error in a change of 0.70 eV, against a bar of 0.35 and 1.42 for predicting no change", "least_change_taken_as_resolved": "0.95 eV"}}}, "known_limit": "Our DFT code often warns that a k-mesh, which is shifted off Γ, lacks the crystal's symmetry. For 107 bulk crystals with that warning, the HSE06 gaps were within 0.1 eV of VASP's. Its effect on the slabs is untested.", "warnings": ["Only those faces of Y₂GeO₅ that have small cells were tried, so it may have one of lower energy.", "Nothing tests how far the two crystals would react in time, or whether this interface could be grown. Other faces, endings or oxygen contents can give very different values."], "caution": "Some of these results are doubtful; see the notes after them.", "substrate": {"formula": "Y2GeO5", "space_group": "C2/c", "lattice_lengths_A": [14.874, 6.804, 10.409], "face": "(20-1)", "cells_in_the_ending": 1, "outer_planes_before_relaxing": "O, YO at 1.2 Å, YGeO at 1.5 Å, O₂ at 1.8 Å", "on_the_relaxed_bare_face": "each element's outermost atom lies at a depth of 0.0 Å for O, 1.1 Å for Y and 1.2 Å for Ge", "hse06_gap_eV": 5.86, "r2scan_rvv10_gap_without_spin_orbit_coupling_eV": 4.73, "spin_orbit_coupling_included": true, "bare_ionisation_energy_eV": 7.55, "bare_electron_affinity_eV": 1.69}, "film": {"formula": "AlN", "space_group": "P6_3mc", "lattice_lengths_A": [3.102, 3.102, 4.972], "face": "(10-10)", "cells_in_the_ending": 1, "outer_planes_before_relaxing": "AlN, AlN at 0.9 Å, AlN at 2.7 Å", "on_the_relaxed_bare_face": "each element's outermost atom lies at a depth of 0.0 Å for N and 0.2 Å for Al", "note": "The lattice lengths are the unstrained crystal's, and the bare levels the strained film's.", "hse06_gap_eV": 5.64, "r2scan_rvv10_gap_without_spin_orbit_coupling_eV": 4.88, "spin_orbit_coupling_included": false, "bare_ionisation_energy_eV": 6.81, "bare_electron_affinity_eV": 1.17}, "fit": "8 cells of AlN(10-10) on 2 of Y₂GeO₅(20-1), with [0001] along [112], in 123.1 Å² and 384 atoms; the film is strained by +2.7% and −2.8% in the plane and +0.0% along its normal", "values": {"valence_offset_eV": 0.99, "conduction_offset_eV": 0.78, "work_of_separation_J_per_m2": 1.65, "shortest_distance_across_A": 1.75, "interface_dipole_eV": 0.26, "alignment": "staggered (type II), with the lower conduction edge in Y₂GeO₅ and the higher valence edge in AlN"}, "standard_errors": {}, "definitions": {"valence_offset_eV": "The film's valence edge less the substrate's.", "conduction_offset_eV": "The film's conduction edge less the substrate's.", "work_of_separation_J_per_m2": "The energy to part the interface into two relaxed slabs, with the film still strained.", "shortest_distance_across_A": "The shortest distance between an atom of the substrate and one of the film.", "interface_dipole_eV": "How far joining raises the film's levels against the substrate's, from where a common vacuum level puts them."}, "search": ["the learned potential PET-MAD, with D3's dispersion, relaxed 32 placings, and has a work of separation of 1.74 J/m² for this one", "Y₂GeO₅ ends, before relaxing and in one cell of its face, in O, YO at 1.2 Å, YGeO at 1.5 Å, O₂ at 1.8 Å", "AlN ends, before relaxing and in one cell of its face, in AlN, AlN at 0.9 Å, AlN at 2.7 Å"], "other_endings": [], "bonding": "shortest distance across 1.75 Å (Al–O, the film's atom first); contacts within 1.17 times their covalent radii and 0.7 Å of both atoms' shortest: Al–O 4.9 per nm² at 1.75–1.96 Å, N–Ge 1.6 per nm² at 1.86–2.14 Å, N–Y 2.4 per nm² at 2.38–2.53 Å, Al–Y 1.6 per nm² at 2.94–3.12 Å", "structure": {"cell_A": [[3.402, 9.044, 0.0], [-13.607, 0.0, 0.0], [0.0, 0.0, 50.4]], "symbols": "O O Y O Y Ge O O O O Ge Y O Y O O O O Y O Y Ge O O O O Ge Y O Y O O O O Y O Y Ge O O O O Ge Y O Y O O O O Y O Y Ge O O O O Ge Y O Y O O O O Y O Y Ge O O O O Ge Y O Y O O O O Y O Y Ge O O O O Ge Y O Y O O O O Y O Y Ge O O O O Ge Y O Y O O O O Y O Y Ge O O O O Ge Y O Y O O O O Y O Y Ge O O O O Ge Y O Y O O O O Y O Y Ge O O O O Ge Y O Y O O Al N Al N Al N Al N Al N Al N Al N Al N Al N Al N Al N Al N Al N Al N Al N Al N Al N Al N Al N Al N Al N Al N Al N Al N Al N Al N Al N Al N Al N Al N Al N Al N Al N Al N Al N Al N Al N Al N Al N Al N Al N Al N Al N Al N Al N Al N Al N Al N Al N Al N Al N Al N Al N Al N Al N Al N Al N Al N Al N Al N Al N Al N Al N Al N Al N Al N Al N Al N Al N Al N Al N Al N Al N Al N Al N Al N Al N Al N Al N Al N Al N Al N Al N Al N Al N Al N Al N Al N Al N Al N Al N Al N Al N Al N Al N Al N Al N Al N Al N Al N Al N Al N Al N Al N Al N Al N Al N Al N Al N Al N Al N Al N", "substrate_atoms": 160, "positions_from_the_learned_potential_A": [[-6.5, 5.42, 7.27], [-0.33, 1.49, 7.99], [-5.04, 0.9, 8.37], [-5.03, 3.17, 8.41], [-7.15, 3.69, 8.52], [-6.15, 6.6, 8.46], [-2.48, 4.53, 8.83], [-7.28, 7.99, 8.36], [-3.21, 1.7, 9.41], [-6.83, 5.78, 9.93], [-3.66, 3.41, 9.46], [-2.22, 6.67, 9.52], [-4.57, 7.18, 9.04], [-1.38, 0.47, 9.58], [-9.39, 8.91, 9.98], [-0.85, 2.58, 10.49], [-4.25, 3.97, 11.0], [-2.75, 6.58, 11.56], [-5.13, 5.99, 11.72], [-4.8, 8.64, 11.86], [-9.34, 8.83, 12.19], [-7.43, 2.99, 12.15], [-3.93, 0.81, 12.36], [-6.72, 4.54, 12.53], [-6.79, 7.14, 12.81], [-6.31, 1.87, 12.87], [-6.16, 8.76, 13.02], [-4.29, 2.92, 13.03], [-2.03, 3.1, 13.22], [-8.56, 5.7, 13.35], [-4.07, 5.16, 13.57], [-9.15, 7.79, 14.15], [-2.35, 0.21, 14.63], [-4.07, 2.84, 15.21], [-1.75, 2.3, 15.43], [-2.03, 4.9, 15.55], [-4.29, 5.08, 15.75], [-9.56, 8.29, 15.76], [-6.31, 6.13, 15.91], [-6.79, 0.86, 15.97], [-6.82, 3.41, 16.44], [-3.89, 7.19, 16.5], [-7.45, 5.03, 16.65], [-5.91, 8.24, 16.66], [-8.17, 8.42, 16.86], [-5.05, 1.97, 16.98], [-2.73, 1.44, 17.2], [-4.46, 4.07, 17.78], [-7.86, 5.52, 18.26], [-6.13, 8.16, 18.85], [-8.45, 7.62, 19.06], [-4.77, 1.17, 19.19], [-2.51, 1.35, 19.38], [-4.05, 4.56, 19.39], [-7.29, 2.41, 19.54], [-3.43, 6.19, 19.5], [-3.47, 8.78, 20.02], [-2.9, 3.5, 20.21], [-6.16, 1.31, 20.28], [-7.68, 4.52, 20.28], [-5.41, 4.74, 20.5], [-5.1, 7.26, 20.77], [-7.57, 6.68, 20.93], [-2.53, 0.37, 21.31], [-5.76, 1.81, 21.88], [-7.45, 4.26, 22.42], [-5.06, 3.84, 22.59], [-5.65, 6.14, 23.19], [-7.8, 6.36, 23.21], [-2.93, 0.51, 22.99], [-3.46, 7.14, 22.37], [-3.55, 2.18, 23.35], [-3.16, 4.94, 23.62], [-10.68, 0.08, 24.2], [-4.15, 6.39, 24.06], [-5.96, 0.87, 24.0], [-1.43, 0.83, 23.84], [-1.7, 3.26, 23.97], [-5.96, 3.19, 24.5], [-3.33, 7.81, 24.76], [0.3, 5.42, 7.27], [-7.13, 1.49, 7.99], [-11.85, 0.9, 8.37], [-11.83, 3.17, 8.41], [-0.34, 3.69, 8.52], [0.66, 6.6, 8.46], [-9.28, 4.53, 8.83], [-0.47, 7.99, 8.36], [-10.02, 1.7, 9.41], [-0.02, 5.78, 9.93], [-10.46, 3.41, 9.46], [-9.03, 6.67, 9.52], [2.24, 7.18, 9.04], [-8.19, 0.47, 9.58], [-2.59, 8.91, 9.98], [-7.65, 2.58, 10.49], [-11.06, 3.97, 11.0], [-9.56, 6.58, 11.56], [1.68, 5.99, 11.72], [2.0, 8.64, 11.86], [-2.54, 8.83, 12.19], [-0.63, 2.99, 12.15], [-10.73, 0.81, 12.36], [0.08, 4.54, 12.53], [0.01, 7.14, 12.81], [0.49, 1.87, 12.87], [0.65, 8.76, 13.02], [-11.1, 2.92, 13.03], [-8.84, 3.1, 13.22], [-1.75, 5.7, 13.35], [-10.88, 5.16, 13.57], [-2.35, 7.79, 14.15], [-9.15, 0.21, 14.63], [-10.88, 2.84, 15.21], [-8.56, 2.3, 15.43], [-8.84, 4.9, 15.55], [-11.1, 5.08, 15.75], [-2.75, 8.29, 15.76], [0.49, 6.13, 15.91], [0.01, 0.86, 15.97], [-0.01, 3.41, 16.44], [-10.7, 7.19, 16.5], [-0.65, 5.03, 16.65], [0.89, 8.24, 16.66], [-1.37, 8.42, 16.86], [-11.86, 1.97, 16.98], [-9.54, 1.44, 17.2], [-11.26, 4.07, 17.78], [-1.05, 5.52, 18.26], [0.67, 8.16, 18.85], [-1.65, 7.62, 19.06], [-11.57, 1.17, 19.19], [-9.31, 1.35, 19.38], [-10.85, 4.56, 19.39], [-0.49, 2.41, 19.54], [-10.3, 6.21, 19.54], [-10.18, 8.74, 20.21], [-9.69, 3.47, 20.08], [-12.94, 1.31, 20.24], [-0.81, 4.48, 20.24], [1.45, 4.68, 20.64], [1.62, 7.32, 20.66], [-0.67, 6.67, 20.79], [-9.63, 0.2, 21.39], [-12.57, 1.83, 21.85], [-0.58, 4.42, 22.54], [-12.01, 3.82, 22.91], [1.14, 7.33, 22.99], [-1.42, 6.6, 22.78], [-9.68, 0.9, 22.96], [-9.81, 7.42, 23.18], [-10.19, 2.59, 23.04], [-8.9, 5.07, 24.58], [-0.96, 8.64, 23.4], [2.39, 7.13, 24.22], [-12.91, 0.51, 23.5], [-8.06, 0.98, 23.58], [-8.28, 3.15, 24.14], [0.48, 2.43, 24.48], [1.97, 5.41, 24.52], [-7.79, 2.31, 42.94], [-7.18, 3.95, 43.13], [-8.48, 5.0, 42.37], [-7.82, 6.77, 42.31], [-9.32, 2.77, 40.45], [-8.66, 4.53, 40.48], [-9.96, 5.58, 39.62], [-9.3, 7.35, 39.62], [-7.83, 2.2, 37.81], [-7.17, 3.96, 37.8], [-8.47, 5.03, 36.93], [-7.81, 6.79, 36.93], [-9.32, 2.76, 35.13], [-8.66, 4.53, 35.12], [-9.96, 5.59, 34.24], [-9.3, 7.36, 34.25], [-7.83, 2.2, 32.44], [-7.17, 3.96, 32.43], [-8.47, 5.03, 31.55], [-7.81, 6.79, 31.56], [-9.3, 2.77, 29.78], [-8.64, 4.55, 29.75], [-9.94, 5.63, 28.9], [-9.31, 7.41, 28.8], [-7.83, 2.16, 27.07], [-7.2, 4.0, 26.98], [-8.48, 5.27, 26.27], [-7.76, 6.94, 26.17], [-6.09, 6.83, 42.94], [-5.48, 8.47, 43.13], [-10.18, 0.48, 42.37], [-9.52, 2.25, 42.31], [-7.62, 7.3, 40.45], [-10.36, 0.01, 40.48], [-11.67, 1.06, 39.62], [-11.0, 2.83, 39.62], [-6.13, 6.72, 37.81], [-5.47, 8.49, 37.8], [-10.17, 0.5, 36.93], [-9.51, 2.27, 36.93], [-7.62, 7.29, 35.13], [-10.36, 0.01, 35.12], [-11.66, 1.07, 34.24], [-11.0, 2.83, 34.25], [-6.13, 6.72, 32.44], [-5.47, 8.49, 32.43], [-10.17, 0.5, 31.55], [-9.51, 2.27, 31.56], [-7.62, 7.27, 29.71], [-6.97, 9.03, 29.73], [-11.66, 1.03, 28.83], [-10.95, 2.77, 28.95], [-6.12, 6.74, 26.95], [-5.47, 8.49, 27.01], [-10.2, 0.48, 26.05], [-9.46, 2.21, 26.16], [-4.82, 1.18, 42.94], [-4.2, 2.82, 43.13], [-5.5, 3.87, 42.37], [-4.84, 5.64, 42.31], [-6.34, 1.64, 40.45], [-5.68, 3.4, 40.48], [-6.99, 4.45, 39.62], [-6.32, 6.22, 39.62], [-4.86, 1.07, 37.81], [-4.19, 2.83, 37.8], [-5.5, 3.89, 36.93], [-4.83, 5.66, 36.93], [-6.35, 1.63, 35.13], [-5.68, 3.4, 35.12], [-6.98, 4.46, 34.24], [-6.32, 6.22, 34.25], [-4.86, 1.07, 32.44], [-4.19, 2.83, 32.43], [-5.5, 3.89, 31.55], [-4.83, 5.66, 31.56], [-6.37, 1.63, 29.77], [-5.73, 3.4, 29.76], [-6.99, 4.47, 28.82], [-6.3, 6.22, 28.81], [-4.89, 1.1, 27.14], [-4.3, 2.88, 27.12], [-5.53, 3.92, 26.07], [-4.77, 5.68, 25.97], [-3.12, 5.7, 42.94], [-2.5, 7.34, 43.13], [-3.8, 8.4, 42.37], [-6.54, 1.12, 42.31], [-4.64, 6.17, 40.45], [-3.98, 7.92, 40.48], [-5.29, 8.97, 39.62], [-8.02, 1.7, 39.62], [-3.16, 5.59, 37.81], [-2.49, 7.36, 37.8], [-3.79, 8.42, 36.93], [-6.53, 1.14, 36.93], [-4.64, 6.16, 35.13], [-3.98, 7.92, 35.12], [-5.28, 8.98, 34.24], [-8.02, 1.7, 34.25], [-3.16, 5.59, 32.44], [-2.49, 7.36, 32.43], [-3.79, 8.42, 31.55], [-6.53, 1.14, 31.56], [-4.67, 6.16, 29.74], [-4.01, 7.92, 29.75], [-5.31, 8.99, 28.85], [-8.02, 1.7, 28.89], [-3.15, 5.53, 27.0], [-2.47, 7.28, 27.2], [-3.73, 8.4, 26.38], [-6.52, 1.08, 26.3], [-1.84, 0.04, 42.94], [-1.22, 1.69, 43.13], [-2.53, 2.74, 42.37], [-1.86, 4.51, 42.31], [-3.37, 0.51, 40.45], [-2.71, 2.27, 40.48], [-4.01, 3.32, 39.62], [-3.35, 5.09, 39.62], [1.52, 8.98, 37.81], [-1.22, 1.7, 37.8], [-2.52, 2.76, 36.93], [-1.86, 4.53, 36.93], [-3.37, 0.5, 35.13], [-2.71, 2.27, 35.12], [-4.01, 3.33, 34.24], [-3.34, 5.09, 34.25], [1.52, 8.98, 32.44], [-1.22, 1.7, 32.43], [-2.52, 2.76, 31.55], [-1.86, 4.53, 31.56], [-3.36, 0.48, 29.74], [-2.72, 2.26, 29.72], [-4.07, 3.36, 28.94], [-3.36, 5.09, 28.86], [1.56, 8.94, 26.92], [-1.12, 1.66, 27.06], [-2.55, 2.73, 26.73], [-1.88, 4.34, 26.2], [-0.14, 4.57, 42.94], [0.48, 6.21, 43.13], [-0.83, 7.27, 42.37], [-0.16, 9.03, 42.31], [-1.66, 5.04, 40.45], [-1.0, 6.79, 40.48], [-2.31, 7.84, 39.62], [-5.05, 0.57, 39.62], [-0.18, 4.46, 37.81], [0.48, 6.23, 37.8], [-0.82, 7.29, 36.93], [-3.56, 0.01, 36.93], [-1.67, 5.03, 35.13], [-1.01, 6.79, 35.12], [-2.31, 7.85, 34.24], [-5.05, 0.57, 34.25], [-0.18, 4.46, 32.44], [0.48, 6.23, 32.43], [-0.82, 7.29, 31.55], [-3.56, 0.01, 31.56], [-1.69, 5.03, 29.78], [-0.99, 6.79, 29.77], [-2.32, 7.85, 28.97], [-5.05, 0.56, 28.94], [-0.29, 4.49, 27.19], [0.39, 6.23, 27.1], [-0.79, 7.49, 26.57], [-3.57, 0.1, 26.3], [-9.07, 7.96, 42.94], [-11.85, 0.56, 43.13], [0.45, 1.61, 42.37], [1.11, 3.38, 42.31], [3.01, 8.43, 40.45], [0.27, 1.14, 40.48], [-1.03, 2.19, 39.62], [-0.37, 3.96, 39.62], [-9.11, 7.85, 37.81], [-11.85, 0.57, 37.8], [0.46, 1.63, 36.93], [1.12, 3.4, 36.93], [3.01, 8.42, 35.13], [0.27, 1.14, 35.12], [-1.03, 2.2, 34.24], [-0.37, 3.96, 34.25], [-9.11, 7.85, 32.44], [-11.85, 0.57, 32.43], [0.46, 1.63, 31.55], [1.12, 3.4, 31.56], [3.02, 8.41, 29.74], [0.3, 1.12, 29.75], [-0.99, 2.16, 28.93], [-0.42, 3.95, 28.97], [-9.14, 7.88, 26.9], [-11.92, 0.65, 26.91], [0.59, 2.05, 26.25], [1.26, 3.69, 26.64], [-10.77, 3.44, 42.94], [-10.15, 5.08, 43.13], [2.15, 6.13, 42.37], [2.81, 7.9, 42.31], [1.31, 3.9, 40.45], [1.97, 5.66, 40.48], [0.67, 6.71, 39.62], [1.33, 8.48, 39.62], [-10.81, 3.33, 37.81], [-10.15, 5.1, 37.8], [2.16, 6.16, 36.93], [2.82, 7.92, 36.93], [1.31, 3.9, 35.13], [1.97, 5.66, 35.12], [0.67, 6.72, 34.24], [1.33, 8.49, 34.25], [-10.81, 3.33, 32.44], [-10.15, 5.1, 32.43], [2.16, 6.16, 31.55], [2.82, 7.92, 31.56], [1.33, 3.87, 29.74], [1.98, 5.65, 29.75], [0.7, 6.74, 28.91], [1.37, 8.49, 28.82], [-10.63, 3.25, 27.17], [-10.07, 5.06, 27.17], [1.95, 5.47, 26.31], [2.73, 7.77, 25.94]], "relaxed_positions_A": [[-6.5, 5.42, 7.27], [-0.33, 1.49, 7.99], [-5.04, 0.9, 8.37], [-5.03, 3.17, 8.41], [-7.15, 3.69, 8.52], [-6.15, 6.6, 8.46], [-2.48, 4.53, 8.83], [-7.28, 7.99, 8.36], [-3.21, 1.7, 9.41], [-6.83, 5.78, 9.93], [-3.66, 3.41, 9.46], [-2.22, 6.67, 9.52], [-4.57, 7.18, 9.04], [-1.38, 0.47, 9.58], [-9.39, 8.91, 9.98], [-0.85, 2.58, 10.49], [-4.25, 3.97, 11.0], [-2.75, 6.58, 11.56], [-5.13, 5.99, 11.72], [-4.8, 8.64, 11.86], [-9.34, 8.83, 12.19], [-7.43, 2.99, 12.15], [-3.93, 0.81, 12.36], [-6.72, 4.54, 12.53], [-6.79, 7.14, 12.81], [-6.31, 1.87, 12.87], [-6.16, 8.76, 13.02], [-4.29, 2.92, 13.03], [-2.03, 3.1, 13.22], [-8.56, 5.7, 13.35], [-4.07, 5.16, 13.57], [-9.15, 7.79, 14.15], [-2.35, 0.21, 14.63], [-4.07, 2.84, 15.21], [-1.75, 2.3, 15.43], [-2.03, 4.9, 15.55], [-4.29, 5.08, 15.75], [-9.56, 8.29, 15.76], [-6.31, 6.13, 15.91], [-6.79, 0.86, 15.97], [-6.82, 3.41, 16.44], [-3.89, 7.19, 16.5], [-7.45, 5.03, 16.65], [-5.91, 8.24, 16.66], [-8.17, 8.42, 16.86], [-5.05, 1.97, 16.98], [-2.73, 1.44, 17.2], [-4.46, 4.07, 17.78], [-7.86, 5.52, 18.26], [-6.13, 8.16, 18.85], [-8.45, 7.62, 19.06], [-4.77, 1.17, 19.19], [-2.51, 1.35, 19.38], [-4.05, 4.56, 19.39], [-7.29, 2.41, 19.54], [-3.43, 6.19, 19.5], [-3.46, 8.77, 20.02], [-2.9, 3.5, 20.21], [-6.16, 1.3, 20.28], [-7.68, 4.51, 20.27], [-5.41, 4.74, 20.5], [-5.1, 7.25, 20.76], [-7.57, 6.68, 20.93], [-2.55, 0.37, 21.3], [-5.76, 1.82, 21.88], [-7.44, 4.25, 22.41], [-5.06, 3.84, 22.58], [-5.66, 6.15, 23.19], [-7.81, 6.35, 23.18], [-2.92, 0.45, 23.0], [-3.47, 7.11, 22.36], [-3.56, 2.14, 23.37], [-3.17, 4.91, 23.63], [-10.67, 0.07, 24.2], [-4.15, 6.39, 24.05], [-5.92, 0.89, 24.01], [-1.42, 0.83, 23.83], [-1.7, 3.23, 23.94], [-5.95, 3.2, 24.51], [-3.35, 7.81, 24.75], [0.3, 5.42, 7.27], [-7.13, 1.49, 7.99], [-11.85, 0.9, 8.37], [-11.83, 3.17, 8.41], [-0.34, 3.69, 8.52], [0.66, 6.6, 8.46], [-9.28, 4.53, 8.83], [-0.47, 7.99, 8.36], [-10.02, 1.7, 9.41], [-0.02, 5.78, 9.93], [-10.46, 3.41, 9.46], [-9.03, 6.67, 9.52], [2.24, 7.18, 9.04], [-8.19, 0.47, 9.58], [-2.59, 8.91, 9.98], [-7.65, 2.58, 10.49], [-11.06, 3.97, 11.0], [-9.56, 6.58, 11.56], [1.68, 5.99, 11.72], [2.0, 8.64, 11.86], [-2.54, 8.83, 12.19], [-0.63, 2.99, 12.15], [-10.73, 0.81, 12.36], [0.08, 4.54, 12.53], [0.01, 7.14, 12.81], [0.49, 1.87, 12.87], [0.65, 8.76, 13.02], [-11.1, 2.92, 13.03], [-8.84, 3.1, 13.22], [-1.75, 5.7, 13.35], [-10.88, 5.16, 13.57], [-2.35, 7.79, 14.15], [-9.15, 0.21, 14.63], [-10.88, 2.84, 15.21], [-8.56, 2.3, 15.43], [-8.84, 4.9, 15.55], [-11.1, 5.08, 15.75], [-2.75, 8.29, 15.76], [0.49, 6.13, 15.91], [0.01, 0.86, 15.97], [-0.01, 3.41, 16.44], [-10.7, 7.19, 16.5], [-0.65, 5.03, 16.65], [0.89, 8.24, 16.66], [-1.37, 8.42, 16.86], [-11.86, 1.97, 16.98], [-9.54, 1.44, 17.2], [-11.26, 4.07, 17.78], [-1.05, 5.52, 18.26], [0.67, 8.16, 18.85], [-1.65, 7.62, 19.06], [-11.57, 1.17, 19.19], [-9.31, 1.35, 19.38], [-10.85, 4.56, 19.39], [-0.49, 2.41, 19.54], [-10.3, 6.22, 19.54], [-10.18, 8.74, 20.21], [-9.69, 3.47, 20.07], [-12.94, 1.32, 20.24], [-0.81, 4.48, 20.23], [1.45, 4.68, 20.64], [1.62, 7.33, 20.66], [-0.67, 6.67, 20.79], [-9.64, 0.19, 21.39], [-12.57, 1.84, 21.85], [-0.58, 4.41, 22.53], [-12.01, 3.82, 22.91], [1.14, 7.39, 23.0], [-1.43, 6.59, 22.77], [-9.66, 0.89, 22.96], [-9.81, 7.42, 23.17], [-10.18, 2.58, 23.04], [-8.9, 5.07, 24.58], [-0.97, 8.6, 23.41], [2.4, 7.15, 24.23], [-12.88, 0.51, 23.5], [-8.05, 0.98, 23.58], [-8.27, 3.15, 24.14], [0.49, 2.42, 24.47], [1.96, 5.44, 24.51], [-7.79, 2.31, 42.95], [-7.18, 3.95, 43.14], [-8.48, 5.01, 42.38], [-7.82, 6.77, 42.32], [-9.32, 2.78, 40.47], [-8.66, 4.53, 40.5], [-9.96, 5.58, 39.63], [-9.3, 7.35, 39.63], [-7.83, 2.2, 37.82], [-7.17, 3.97, 37.81], [-8.47, 5.03, 36.94], [-7.81, 6.79, 36.95], [-9.32, 2.77, 35.14], [-8.66, 4.53, 35.13], [-9.96, 5.59, 34.25], [-9.3, 7.36, 34.26], [-7.83, 2.2, 32.45], [-7.17, 3.97, 32.44], [-8.47, 5.03, 31.56], [-7.81, 6.79, 31.57], [-9.3, 2.77, 29.79], [-8.64, 4.55, 29.76], [-9.94, 5.63, 28.9], [-9.31, 7.41, 28.81], [-7.83, 2.17, 27.07], [-7.2, 4.0, 26.99], [-8.48, 5.26, 26.27], [-7.76, 6.93, 26.19], [-6.09, 6.83, 42.95], [-5.48, 8.48, 43.14], [-10.18, 0.48, 42.38], [-9.52, 2.25, 42.32], [-7.62, 7.3, 40.47], [-10.36, 0.01, 40.5], [-11.66, 1.06, 39.63], [-11.0, 2.83, 39.63], [-6.13, 6.72, 37.82], [-5.47, 8.49, 37.81], [-10.17, 0.51, 36.94], [-9.51, 2.27, 36.95], [-7.62, 7.29, 35.14], [-10.36, 0.01, 35.13], [-11.66, 1.07, 34.25], [-11.0, 2.84, 34.26], [-6.13, 6.72, 32.45], [-5.47, 8.49, 32.44], [-10.17, 0.51, 31.56], [-9.51, 2.27, 31.57], [-7.62, 7.27, 29.71], [-6.96, 9.03, 29.74], [-11.65, 1.04, 28.83], [-10.96, 2.78, 28.95], [-6.12, 6.74, 26.95], [-5.47, 8.49, 27.01], [-10.19, 0.48, 26.05], [-9.47, 2.21, 26.17], [-4.82, 1.18, 42.95], [-4.2, 2.82, 43.14], [-5.5, 3.88, 42.38], [-4.84, 5.64, 42.32], [-6.34, 1.65, 40.47], [-5.68, 3.4, 40.5], [-6.99, 4.45, 39.63], [-6.32, 6.22, 39.63], [-4.86, 1.07, 37.82], [-4.19, 2.84, 37.81], [-5.49, 3.9, 36.94], [-4.83, 5.66, 36.95], [-6.34, 1.64, 35.14], [-5.68, 3.4, 35.13], [-6.98, 4.46, 34.25], [-6.32, 6.23, 34.26], [-4.86, 1.07, 32.45], [-4.19, 2.84, 32.44], [-5.49, 3.9, 31.56], [-4.83, 5.66, 31.57], [-6.36, 1.64, 29.78], [-5.73, 3.41, 29.77], [-6.99, 4.47, 28.83], [-6.3, 6.22, 28.82], [-4.9, 1.1, 27.14], [-4.3, 2.88, 27.13], [-5.54, 3.92, 26.08], [-4.77, 5.69, 25.97], [-3.12, 5.7, 42.95], [-2.5, 7.35, 43.14], [-3.8, 8.4, 42.38], [-6.54, 1.12, 42.32], [-4.64, 6.17, 40.47], [-3.98, 7.92, 40.5], [-5.29, 8.97, 39.63], [-8.02, 1.7, 39.63], [-3.16, 5.59, 37.82], [-2.49, 7.36, 37.81], [-3.79, 8.42, 36.94], [-6.53, 1.14, 36.95], [-4.64, 6.16, 35.14], [-3.98, 7.92, 35.13], [-5.28, 8.98, 34.25], [-8.02, 1.71, 34.26], [-3.16, 5.59, 32.45], [-2.49, 7.36, 32.44], [-3.79, 8.42, 31.56], [-6.53, 1.14, 31.57], [-4.67, 6.16, 29.74], [-4.01, 7.93, 29.76], [-5.31, 8.99, 28.85], [-8.02, 1.71, 28.9], [-3.16, 5.53, 26.99], [-2.48, 7.28, 27.2], [-3.74, 8.41, 26.37], [-6.52, 1.09, 26.3], [-1.84, 0.05, 42.95], [-1.22, 1.69, 43.14], [-2.53, 2.75, 42.38], [-1.86, 4.51, 42.32], [-3.36, 0.52, 40.47], [-2.7, 2.27, 40.5], [-4.01, 3.32, 39.63], [-3.35, 5.09, 39.63], [1.52, 8.98, 37.82], [-1.22, 1.71, 37.81], [-2.52, 2.77, 36.94], [-1.86, 4.53, 36.95], [-3.37, 0.51, 35.14], [-2.71, 2.27, 35.13], [-4.01, 3.33, 34.25], [-3.34, 5.1, 34.26], [1.52, 8.98, 32.45], [-1.22, 1.71, 32.44], [-2.52, 2.77, 31.56], [-1.86, 4.53, 31.57], [-3.36, 0.49, 29.75], [-2.72, 2.26, 29.73], [-4.07, 3.37, 28.95], [-3.36, 5.09, 28.87], [1.57, 8.95, 26.93], [-1.12, 1.67, 27.07], [-2.56, 2.73, 26.71], [-1.88, 4.33, 26.2], [-0.14, 4.57, 42.95], [0.48, 6.21, 43.14], [-0.83, 7.27, 42.38], [-0.16, 9.03, 42.32], [-1.66, 5.04, 40.47], [-1.0, 6.79, 40.5], [-2.31, 7.84, 39.63], [-5.05, 0.57, 39.63], [-0.18, 4.46, 37.82], [0.48, 6.23, 37.81], [-0.82, 7.29, 36.94], [-3.56, 0.01, 36.95], [-1.67, 5.03, 35.14], [-1.0, 6.79, 35.13], [-2.31, 7.85, 34.25], [-5.04, 0.57, 34.26], [-0.18, 4.46, 32.45], [0.48, 6.23, 32.44], [-0.82, 7.29, 31.56], [-3.56, 0.01, 31.57], [-1.69, 5.04, 29.78], [-0.99, 6.79, 29.78], [-2.32, 7.85, 28.97], [-5.05, 0.57, 28.95], [-0.29, 4.49, 27.19], [0.39, 6.23, 27.1], [-0.79, 7.5, 26.55], [-3.57, 0.11, 26.31], [-9.07, 7.96, 42.95], [-11.85, 0.56, 43.14], [0.45, 1.62, 42.38], [1.11, 3.38, 42.32], [3.01, 8.43, 40.47], [0.27, 1.14, 40.5], [-1.03, 2.19, 39.63], [-0.37, 3.96, 39.63], [-9.11, 7.85, 37.82], [-11.85, 0.58, 37.81], [0.46, 1.64, 36.94], [1.12, 3.4, 36.95], [3.01, 8.42, 35.14], [0.27, 1.14, 35.13], [-1.03, 2.2, 34.25], [-0.37, 3.97, 34.26], [-9.11, 7.85, 32.45], [-11.85, 0.58, 32.44], [0.46, 1.64, 31.56], [1.12, 3.4, 31.57], [3.02, 8.42, 29.75], [0.3, 1.13, 29.76], [-0.99, 2.17, 28.94], [-0.42, 3.95, 28.98], [-9.14, 7.89, 26.91], [-11.91, 0.66, 26.92], [0.59, 2.05, 26.24], [1.26, 3.69, 26.63], [-10.77, 3.44, 42.95], [-10.15, 5.08, 43.14], [2.15, 6.14, 42.38], [2.81, 7.9, 42.32], [1.31, 3.91, 40.47], [1.97, 5.66, 40.5], [0.67, 6.71, 39.63], [1.33, 8.48, 39.63], [-10.81, 3.33, 37.82], [-10.15, 5.1, 37.81], [2.16, 6.16, 36.94], [2.82, 7.92, 36.95], [1.31, 3.9, 35.14], [1.97, 5.66, 35.13], [0.67, 6.72, 34.25], [1.33, 8.49, 34.26], [-10.81, 3.33, 32.45], [-10.15, 5.1, 32.44], [2.16, 6.16, 31.56], [2.82, 7.92, 31.57], [1.33, 3.87, 29.75], [1.98, 5.65, 29.76], [0.7, 6.74, 28.91], [1.37, 8.49, 28.83], [-10.63, 3.26, 27.16], [-10.08, 5.06, 27.17], [1.94, 5.46, 26.31], [2.74, 7.79, 25.94]], "largest_force_eV_per_A": 0.064}, "notes_on_the_results": {"warnings": ["The joined cell has rearranged, moving an atom of O in Y₂GeO₅ by 2.0 Å, and another search could end elsewhere.", "The crystals have begun to react or mix, and the values include that. These atoms have lost at least half of their shortest bonds to their own crystal, and are bonded to the other: 1 O of Y₂GeO₅ (from Ge to Al)."]}, "run_times": ["structure search with the learned potential PET-MAD and D3 (384 atoms): 2,703 s on 16 vCPUs (AMD EPYC).", "r²SCAN+rVV10 potentials and edges of a bulk crystal in our DFT code, 2 runs (4 to 32 atoms): 4 to 24 s each on 16 vCPUs (AMD EPYC, Intel Xeon).", "HSE06 band edges of a bulk crystal in our DFT code (32 atoms): 8 s on 60 vCPUs (AMD EPYC).", "HSE06 band edges of a bulk crystal in our DFT code (4 atoms): 8 s on 16 vCPUs (Intel Xeon).", "r²SCAN+rVV10 relaxation of a slab in our DFT code, 3 runs (160 to 384 atoms): 212 to 1,062 s each on 16 vCPUs (Intel Xeon).", "r²SCAN+rVV10 single point of a slab in our DFT code (384 atoms): 299 s on 60 vCPUs (Intel Xeon).", "r²SCAN+rVV10 single point of a slab in our DFT code, 2 runs (160 to 224 atoms): 179 to 439 s each on 16 vCPUs (Intel Xeon)."]}